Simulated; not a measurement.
{"material": "F-43m TmNiSb(100) on Pnma AgTe(100)", "family": "junctions of semiconductors and insulators", "design": {"substrate": "AgTe", "film": "TmNiSb", "fit": 1}, "method": "Our DFT code. r²SCAN+rVV10 with PAW at 480 eV and a dipole correction, on two stoichiometric slabs that meet at one interface, in vacuum. A metal's slab is about 12 Å thick, and another's about 18 to 22 Å, or less in the densest crystals. The learned potential PET-MAD, with D3, thins the strained film, relaxes each slab's far face, and searches the placings of a few stored endings. It moves a magnetic metal, and some other magnets, only as a whole, and those thin as a usual metal does. For up to three pairs of endings, DFT then relaxes up to 6 Å on each side of the interface, with the rest of the film rigid, and the same atoms of each slab alone. The values are those of the pair with the highest work of separation less the cost of its two cuts, which is the potential's less what the bare slabs gain in DFT. Band edges are the unstrained bulk crystals' in HSE06, plus spin–orbit shifts from r²SCAN in VASP where an element is as heavy as Cu (in a magnet, only with Se, Br, Te or I). They are lined up by the atoms' potentials in each slab's middle, and followed to the interface along any field there. Where a metal's carriers enter r²SCAN's own bands, they are read just behind the relaxed atoms. The crystals were relaxed once beforehand in VASP's r²SCAN+rVV10, and PET-MAD ranked their faces.", "check_against_measurements": {"summary": "The valence offsets were compared with published measurements on 103 pairs, whatever face was measured, and the conduction offsets on 40, many of them derived from measured gaps. They were 0.91 and 0.93 eV off (root mean square). Half of the valence offsets were within 0.38 eV, but 19 missed by over 1 eV, and the worst by 3.9 eV. Sorted afterwards, those with a face that is said to be made neutral by a partly filled plane, or with a warning of a field, did no better than predicting no change, and those with a gap of over 6 eV were about 1.2 eV off. The work and the dipole are unchecked. About a fifth of the library was added after this comparison: most of its magnets, ordered alloys and semimetals, every crystal of over 24 atoms, and those with Pr, Nd or a noble gas.", "properties": {"valence offset": {"bar": "missed, with a mean error in a change of 0.92 eV, against a bar of 0.35 and 1.76 for predicting no change", "least_change_taken_as_resolved": "0.95 eV"}, "conduction offset": {"bar": "missed, with a mean error in a change of 0.70 eV, against a bar of 0.35 and 1.42 for predicting no change", "least_change_taken_as_resolved": "0.95 eV"}}}, "known_limit": "Where our DFT code holds a lanthanide's 4f shell in the core, it uses pslibrary's PAW files with an added f projector. That projector was set by agreement with VASP, so a repeat in VASP isn't wholly independent.", "no_result": "The band edges of bulk AgTe couldn't be calculated, so no DFT was run on the interface. The electrons did not reach self-consistency.", "run_times": ["r²SCAN+rVV10 potentials and edges of a bulk crystal in our DFT code, 2 runs (3 to 32 atoms): 7 to 20 s each on 16 vCPUs (AMD EPYC).", "HSE06 band edges of a bulk crystal in our DFT code (32 atoms): 47 s on 60 vCPUs (Intel Xeon).", "HSE06 band edges of a bulk crystal in our DFT code (3 atoms): 15 s on 16 vCPUs (AMD EPYC).", "structure search with the learned potential PET-MAD and D3 (192 atoms): 336 s on 16 vCPUs (AMD EPYC)."]}